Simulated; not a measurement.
{"formula": "Sc6Pt13In4", "space_group": "Im-3m", "property": "Bader charges", "method": {"name": "r²SCAN, with Bader's analysis of the density", "program": "our DFT code", "known_error": "In our tests on over 100 crystals, our DFT code's and VASP's mean charges of an element differed by 0.01 e in the median, and by about 0.3 e at most, in perchlorates, where our DFT code's match a calculation with all the electrons."}, "notes": ["Sites are numbered by element in the order of the structure's list, and are given only where an element's atoms differ by 0.05 e or more.", "A Bader charge is not an oxidation state: in a salt it's usually smaller, and in an alloy it also counts how the atoms share the space.", "Our own script averages the atoms' charges, and gives any maximum of the density on a bond between two like atoms of a non-metal or metalloid to those atoms.", "Electrons between the atoms, as in an electride, count as an atom's unless the density has a maximum there.", "The values leave out spin–orbit coupling."], "structure": {"cell": {"a": 9.46}, "sites": [["Sc", "12e", 0.2949, 0, 0], ["Pt", "2a", 0, 0, 0], ["Pt", "24h", 0, 0.3469, 0.3469], ["In", "8c", 0.25, 0.25, 0.25]], "relaxed_in": "r²SCAN", "starting_structure": "a guess, made by putting other elements into a known structure and scaling its cell"}, "values": {"mean_charges_e": {"Sc": 1.69, "Pt": -0.96, "In": 0.58}, "charges_of_unlike_sites_e": {"Pt1": -2.62, "Pt2": -0.82}, "mean_basin_volumes_Å3": {"Sc": 11.5, "Pt": 21.6, "In": 18.2}}, "ground_state": {"method": "r²SCAN", "program": "our DFT code", "energy_above_hull_meV_per_atom": 134, "magnetic_order": "none"}, "run_times": {"this_property": ["Our DFT code, r²SCAN single point with Bader charges (23 atoms, 6×6×6 k-mesh): 65 s on 4 vCPUs (Intel Xeon)."]}}